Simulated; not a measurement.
{"material": "P6₃/mmc GaSe(0001) on P-3m1 HfS₂(0001)", "family": "junctions of semiconductors and insulators", "design": {"substrate": "HfS2", "film": "GaSe P6_3/mmc", "fit": 1}, "method": "One abrupt interface between two stoichiometric slabs in vacuum, at 0 K, with the film strained to the substrate. Indices are on the axes of each space group's standard setting. Each crystal was relaxed beforehand in r²SCAN+rVV10 in VASP. The learned potential PET-MAD ranked its faces and endings, and with D3 chose the arrangement, and but for magnetic metals and some other magnets set the film's thinning and inner displacements and each slab's far face, which DFT holds as they are. r²SCAN+rVV10 in our DFT code (PAW, 480 eV, dipole correction) relaxed up to 6 Å on each side of the interface, and the same atoms of each slab alone, for up to three pairs of endings. The values are those of the pair with the highest work of separation less the cost of its two cuts, which is the potential's less what the bare slabs gain in DFT. Band edges are those of the unstrained bulk crystals in HSE06, plus any spin–orbit shift from r²SCAN in VASP, lined up by the atoms' potentials in each slab's middle, and followed to the interface along any field there.", "check_against_measurements": {"summary": "The valence offsets were compared with published measurements on 103 pairs, whatever face was measured, and the conduction offsets on 40, many of them derived from measured gaps. They were 0.91 and 0.93 eV off (root mean square). Half of the valence offsets were within 0.38 eV, but 19 missed by over 1 eV, and the worst by 3.9 eV. Sorted afterwards, those with a face that is said to be made neutral by a partly filled plane, or with a warning of a field, did no better than predicting no change, and those with a gap of over 6 eV were about 1.2 eV off. The work and the dipole are unchecked. About a fifth of the library was added after this comparison: most of its magnets, ordered alloys and semimetals, every crystal of over 24 atoms, and those with Pr, Nd or a noble gas.", "properties": {"valence offset": {"bar": "missed, with a mean error in a change of 0.92 eV, against a bar of 0.35 and 1.76 for predicting no change", "least_change_taken_as_resolved": "0.95 eV"}, "conduction offset": {"bar": "missed, with a mean error in a change of 0.70 eV, against a bar of 0.35 and 1.42 for predicting no change", "least_change_taken_as_resolved": "0.95 eV"}}}, "warnings": ["Nothing tests how far the two crystals would react in time, or whether this interface could be grown. Other faces, endings or oxygen contents can give very different values."], "substrate": {"formula": "HfS2", "space_group": "P-3m1", "lattice_lengths_A": [3.63, 3.63, 5.885], "face": "(0001)", "cells_in_the_ending": 1, "outer_planes_before_relaxing": "S, Hf at 1.4 Å, S at 2.9 Å", "on_the_relaxed_bare_face": "each element's outermost atom lies at a depth of 0.0 Å for S and 1.4 Å for Hf", "hse06_gap_eV": 1.85, "r2scan_rvv10_gap_without_spin_orbit_coupling_eV": 1.33, "spin_orbit_coupling_included": true, "bare_ionisation_energy_eV": 6.81, "bare_electron_affinity_eV": 4.96}, "film": {"formula": "GaSe", "space_group": "P6_3/mmc", "lattice_lengths_A": [3.757, 3.757, 16.024], "face": "(0001)", "cells_in_the_ending": 1, "outer_planes_before_relaxing": "Se, Ga at 1.2 Å", "on_the_relaxed_bare_face": "each element's outermost atom lies at a depth of 0.0 Å for Se and 1.2 Å for Ga", "note": "The lattice lengths are the unstrained crystal's, and the bare levels the strained film's.", "hse06_gap_eV": 1.79, "r2scan_rvv10_gap_without_spin_orbit_coupling_eV": 1.41, "spin_orbit_coupling_included": true, "bare_ionisation_energy_eV": 5.36, "bare_electron_affinity_eV": 3.56}, "fit": "1 cell of GaSe(0001) on 1 of HfS₂(0001), with [2-1-10] along [11-20], in 11.4 Å² and 24 atoms; the film is strained by −3.4% and −3.4% in the plane and +1.9% along its normal", "values": {"valence_offset_eV": 1.42, "conduction_offset_eV": 1.37, "work_of_separation_J_per_m2": 0.29, "shortest_distance_across_A": 3.71, "interface_dipole_eV": -0.03, "alignment": "staggered (type II), with the lower conduction edge in HfS₂ and the higher valence edge in GaSe"}, "standard_errors": {}, "definitions": {"valence_offset_eV": "The film's valence edge less the substrate's.", "conduction_offset_eV": "The film's conduction edge less the substrate's.", "work_of_separation_J_per_m2": "The energy to part the interface into two relaxed slabs, with the film still strained.", "shortest_distance_across_A": "The shortest distance between an atom of the substrate and one of the film.", "interface_dipole_eV": "How far joining raises the film's levels against the substrate's, from where a common vacuum level puts them."}, "search": ["the learned potential PET-MAD, with D3's dispersion, relaxed 32 placings, and has a work of separation of 0.35 J/m² for this one", "HfS₂ ends, before relaxing and in one cell of its face, in S, Hf at 1.4 Å, S at 2.9 Å", "GaSe ends, before relaxing and in one cell of its face, in Se, Ga at 1.2 Å"], "other_endings": [], "bonding": "shortest distance across 3.71 Å (Se–S, the film's atom first); contacts within 1.17 times their covalent radii and 0.7 Å of both atoms' shortest: none", "structure": {"cell_A": [[3.63, 0.0, 0.0], [-1.815, 3.144, 0.0], [0.0, 0.0, 60.48]], "symbols": "S Hf S S Hf S S Hf S S Hf S Se Ga Ga Se Se Ga Ga Se Se Ga Ga Se", "substrate_atoms": 12, "positions_from_the_learned_potential_A": [[1.81, 1.04, 7.87], [1.81, 3.13, 9.31], [-0.0, 2.09, 10.74], [1.81, 1.05, 13.75], [0.0, 0.0, 15.19], [-0.0, 2.1, 16.62], [1.81, 1.05, 19.64], [0.0, 0.0, 21.07], [-0.0, 2.1, 22.51], [1.83, 1.09, 25.5], [0.01, 0.05, 26.92], [0.01, 2.14, 28.37], [1.83, 1.12, 52.61], [0.02, 0.07, 51.39], [0.02, 0.07, 48.96], [1.84, 1.12, 47.74], [0.02, 0.07, 44.42], [1.83, 1.12, 43.21], [1.83, 1.12, 40.79], [0.02, 0.07, 39.58], [1.84, 1.12, 36.26], [0.02, 0.07, 35.04], [0.02, 0.07, 32.61], [1.84, 1.12, 31.4]], "relaxed_positions_A": [[1.81, 1.04, 7.87], [1.81, 3.13, 9.31], [-0.0, 2.09, 10.74], [1.81, 1.05, 13.75], [0.0, 0.0, 15.19], [0.0, 2.1, 16.62], [1.81, 1.05, 19.64], [0.0, 0.0, 21.07], [0.0, 2.1, 22.51], [1.82, 1.09, 25.48], [0.01, 0.04, 26.91], [0.01, 2.14, 28.35], [1.83, 1.12, 52.63], [0.02, 0.07, 51.41], [0.02, 0.07, 48.98], [1.84, 1.12, 47.76], [0.02, 0.07, 44.45], [1.83, 1.12, 43.24], [1.83, 1.12, 40.81], [0.02, 0.07, 39.6], [1.83, 1.12, 36.28], [0.02, 0.07, 35.07], [0.02, 0.07, 32.64], [1.84, 1.11, 31.43]], "largest_force_eV_per_A": 0.031}, "run_times": ["structure search with the learned potential PET-MAD and D3 (24 atoms): 59 s on 16 vCPUs (AMD EPYC).", "r²SCAN+rVV10 potentials and edges of a bulk crystal in our DFT code, 2 runs (3 to 8 atoms): 5 to 7 s each on 16 vCPUs (AMD EPYC, Intel Xeon).", "HSE06 band edges of a bulk crystal in our DFT code, 2 runs (3 to 8 atoms): 7 to 8 s each on 16 vCPUs (AMD EPYC).", "r²SCAN+rVV10 relaxation of a slab in our DFT code, 3 runs (12 to 24 atoms): 11 to 65 s each on 16 vCPUs (AMD EPYC).", "r²SCAN+rVV10 single point of a slab in our DFT code, 3 runs (12 to 24 atoms): 7 to 50 s each on 16 vCPUs (AMD EPYC, Intel Xeon)."]}